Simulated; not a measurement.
{"title": "Ordered monolayers of R–COOH (R = 1H,1H,2H,2H-perfluorodecyl) on bare Re(0001)", "method": "Plane-wave PAW DFT in VASP 6.6.1, at 0 K with no vibrations. rev-vdW-DF2 relaxed the structures, and r²SCAN+rVV10, optB88-vdW and BEEF-vdW are single points on those. The three vdW-DFs use VASP's recommended PAW datasets at 500 eV, and r²SCAN+rVV10 harder ones at 600 eV. The single points have real-space projectors, a dipole correction and on a metal a finer mesh of k-points than the relaxations. Smearing is Gaussian, of 0.15 eV on a metal and otherwise 0.03, and energies are extrapolated to none. At each density, rigid molecules with extended chains were packed from random starts, the learned potential PET-MAD-S with D3 relaxed and varied the best of those, and DFT relaxed the lowest few. The free molecule is the lowest of up to four conformers, with its chain extended. A second search on the potential began from the lowest arrangements of the heads and their protons that it had found with ethyl tails. Where a layer seemed to lie too high it had a further start, which was built from a like layer with another tail or on a like face, or came from a longer search on the potential.", "known_errors": "This kind of calculation missed our marks against measured monolayers, each of which was compared at its measured density, or else at the one with the lowest energy per molecule. For 33 layers the change of work function was off by 0.5 to 0.6 eV (69 to 87%, by the functional), mostly too negative, which is about as poor as guessing one value. Only 8 of those were measured from a clean face, and there rev-vdW-DF2 was off by 0.4 eV (56%). The tilts of 22 were off by 23° (109%), mostly too large. The thicknesses of 13 were off by 18%, and the densities of 18 by 19%, both mostly too small. The energies are unchecked. A second, harder search of 55 random layers found a packing over 0.1 eV lower for 3 of them, by up to 0.3 eV (16%). It moved their changes of work function, which depend strongly on the packing, by about 0.14 eV (12%) on average, and by up to 1.6 eV. Finer k-points moved 16 layers' energies by at most 0.02 eV (0.3% on average). The layer is a perfect crystal with at most three molecules in its cell, on a flat face. So small a cell can space the heads unevenly, which overstates a layer's crowding. A real layer has disordered chains, domains and pinholes, and may rebuild the face, as thiolates do on Cu, Ag and Au by binding adatoms. The search started from the stated form of the head, with acidic protons free to move, so another form may be lower. No barrier to forming the layer, or to its falling apart, was calculated. The energies leave out the entropy that a gas loses on binding, and any solvent, so they don't by themselves say which density forms. ", "face": {"name": "bare Re(0001)", "made": "The slab was cut from the bulk crystal, with 4 atomic layers. The lowest 2 are held at the bulk's places. It keeps the lattice constants of r²SCAN+rVV10, and was relaxed again in each layer's own cell."}, "molecule": {"formula": "C₁₁H₅F₁₇O₂", "smiles": "OC(=O)CCC(F)(F)C(F)(F)C(F)(F)C(F)(F)C(F)(F)C(F)(F)C(F)(F)C(F)(F)F", "R": "1H,1H,2H,2H-perfluorodecyl"}, "equation": "R–COOH → RCOO* + ½ H₂", "notation": "* marks what is on the face, and a negative energy is downhill from the clean face and the gas. A tilt is from the face's normal, and the thickness runs from the clean face's highest atom to each molecule's highest, both other than H, and is averaged over the cell's molecules. The change of work function is that of the vacuum level over the face, against that under the slab.", "layers": [{"molecules_per_nm²": 3.81, "area_per_molecule_Å²": 26.2, "molecules_in_the_cell": 1, "k_points": "9×9", "energy_of_the_equation_per_molecule_eV": {"rev-vdW-DF2": -1.99, "r²SCAN+rVV10": -2.45, "optB88-vdW": -2.61, "BEEF-vdW": -1.85}, "energy_per_area_in_rev-vdW-DF2_eV_per_nm²": -7.6, "work_function_of_the_clean_slab_eV": {"rev-vdW-DF2": 5.28, "r²SCAN+rVV10": 5.19, "optB88-vdW": 5.26, "BEEF-vdW": 5.24}, "tilt_of_each_tail_degrees": [31], "thickness_Å": 15.3, "gauche_bonds_within_the_cell's_tails": 0, "each_molecule's_bonds_to_the_face_Å": ["O–Re 2.14, O–Re 2.15"], "packings_relaxed_with_the_potential": 209, "DFT's_other_packings_above_it_eV_per_molecule": [0.01, 0.03, 0.03]}, {"molecules_per_nm²": 3.05, "area_per_molecule_Å²": 32.8, "molecules_in_the_cell": 1, "k_points": "6×9", "energy_of_the_equation_per_molecule_eV": {"rev-vdW-DF2": -2.01, "r²SCAN+rVV10": -2.43, "optB88-vdW": -2.59, "BEEF-vdW": -1.87}, "energy_per_area_in_rev-vdW-DF2_eV_per_nm²": -6.1, "work_function_of_the_clean_slab_eV": {"rev-vdW-DF2": 5.26, "r²SCAN+rVV10": 5.17, "optB88-vdW": 5.25, "BEEF-vdW": 5.23}, "tilt_of_each_tail_degrees": [46], "thickness_Å": 13.1, "gauche_bonds_within_the_cell's_tails": 0, "each_molecule's_bonds_to_the_face_Å": ["O–Re 2.12, O–Re 2.15"], "packings_relaxed_with_the_potential": 240, "DFT's_other_packings_above_it_eV_per_molecule": [0.0, 0.1]}, {"molecules_per_nm²": 2.54, "area_per_molecule_Å²": 39.3, "molecules_in_the_cell": 1, "k_points": "6×8", "energy_of_the_equation_per_molecule_eV": {"rev-vdW-DF2": -1.98, "r²SCAN+rVV10": -2.22, "optB88-vdW": -2.47, "BEEF-vdW": -1.91}, "energy_per_area_in_rev-vdW-DF2_eV_per_nm²": -5.0, "change_of_work_function_eV": {"rev-vdW-DF2": -0.66, "r²SCAN+rVV10": -0.74, "optB88-vdW": -0.6}, "work_function_of_the_clean_slab_eV": {"rev-vdW-DF2": 5.28, "r²SCAN+rVV10": 5.18, "optB88-vdW": 5.25, "BEEF-vdW": 5.22}, "tilt_of_each_tail_degrees": [52], "thickness_Å": 12.2, "gauche_bonds_within_the_cell's_tails": 0, "each_molecule's_bonds_to_the_face_Å": ["O–Re 2.12, O–Re 2.14"], "packings_relaxed_with_the_potential": 235, "DFT's_other_packings_above_it_eV_per_molecule": [0.04, 0.08, 0.15, 0.33]}], "between_the_densities": {"molecules_per_nm²_with_the_lowest_energy_per_molecule": {"rev-vdW-DF2": 3.05, "r²SCAN+rVV10": 3.81, "optB88-vdW": 3.81, "BEEF-vdW": 2.54}, "one_density_is_within_0.05_eV_of_the_lowest_in_every_method": true, "energy_of_each_added_molecule_eV": {"from 2.54 to 3.05 per nm²": {"rev-vdW-DF2": -2.2, "r²SCAN+rVV10": -3.5, "optB88-vdW": -3.2, "BEEF-vdW": -1.7}, "from 3.05 to 3.81 per nm²": {"rev-vdW-DF2": -1.9, "r²SCAN+rVV10": -2.6, "optB88-vdW": -2.7, "BEEF-vdW": -1.8}}, "note": "An added molecule's energy is a small difference between two layers, which magnifies their errors several times."}, "structure_of_one_layer": {"molecules_per_nm²": 3.05, "cell_Å": [[-5.503, -4.766, 0.0], [4.127, -2.383, 0.0], [0.0, 0.0, 42.0]], "atoms_Å": ["Re 0.00 -3.18 1.00 held", "Re 1.38 -3.97 3.23 held", "Re -0.02 -3.19 5.52", "Re 1.35 -3.94 7.59", "Re -2.75 -3.18 1.00 held", "Re -1.38 -3.97 3.23 held", "Re -2.77 -3.21 5.58", "Re -1.38 -3.97 7.72", "Re 1.38 -0.79 1.00 held", "Re 2.75 -1.59 3.23 held", "Re 1.35 -0.80 5.53", "Re 2.74 -1.61 7.60", "Re 2.75 -3.18 1.00 held", "Re 0.00 -1.59 3.23 held", "Re 2.74 -3.19 5.50", "Re -0.01 -1.58 7.62", "Re -1.38 -5.56 1.00 held", "Re -4.13 -3.97 3.23 held", "Re -1.39 -5.56 5.53", "Re -4.14 -3.99 7.73", "O -1.63 -3.79 9.84", "C -2.76 -3.75 10.43", "O -3.89 -3.89 9.83", "C -2.79 -3.41 11.89", "C -2.53 -1.90 12.04", "C -2.70 -1.49 13.48", "F -1.93 -2.29 14.30", "F -4.02 -1.68 13.87", "C -2.34 0.01 13.79", "F -1.11 0.27 13.26", "F -3.25 0.79 13.12", "C -2.33 0.38 15.31", "F -3.56 0.09 15.83", "F -1.40 -0.40 15.93", "C -1.99 1.88 15.65", "F -0.77 2.18 15.12", "F -2.93 2.67 15.05", "C -1.95 2.19 17.19", "F -3.17 1.93 17.73", "F -1.03 1.36 17.76", "C -1.54 3.66 17.56", "F -0.24 3.86 17.22", "F -2.31 4.53 16.84", "C -1.72 4.01 19.08", "F -3.04 4.23 19.33", "F -1.30 2.97 19.86", "C -0.94 5.28 19.54", "F 0.39 5.06 19.55", "F -1.33 5.61 20.79", "F -1.20 6.31 18.71", "H -2.01 -3.98 12.43", "H -3.78 -3.68 12.31", "H -3.25 -1.32 11.43", "H -1.51 -1.65 11.70"]}, "run_times": ["rev-vdW-DF2 relaxation of a molecule in VASP, with the learned potential PET-MAD-S choosing the steps, 2 runs (35 atoms): 858 to 1,319 s each on 32 vCPUs (AMD EPYC).", "single points of a molecule in VASP, in rev-vdW-DF2, optB88-vdW, BEEF-vdW (35 atoms): 770 s on 32 vCPUs (Intel Xeon).", "single points of a molecule in VASP, in r²SCAN+rVV10 (35 atoms): 726 s on 32 vCPUs (AMD EPYC).", "rev-vdW-DF2 relaxation of a molecule in VASP, with the learned potential PET-MAD-S choosing the steps (2 atoms): 160 s on 8 vCPUs (AMD EPYC).", "single points of a molecule in VASP, in rev-vdW-DF2, optB88-vdW, BEEF-vdW (2 atoms): 206 s on 8 vCPUs (AMD EPYC).", "single points of a molecule in VASP, in r²SCAN+rVV10 (2 atoms): 183 s on 8 vCPUs (AMD EPYC).", "search over packings with the learned potential PET-MAD-S and D3, 18 runs (26 to 58 atoms): 144 to 538 s each on 16 vCPUs (AMD EPYC, Intel Xeon).", "rev-vdW-DF2 relaxation in VASP, with the learned potential PET-MAD-S choosing the steps, 13 runs (16 to 50 atoms): 519 to 5,706 s each on 16 vCPUs (AMD EPYC, Intel Xeon).", "single points in VASP, in rev-vdW-DF2, optB88-vdW, BEEF-vdW, 7 runs (16 to 50 atoms): 2,708 to 10,626 s each on 16 vCPUs (AMD EPYC).", "single points in VASP, in r²SCAN+rVV10, 6 runs (16 to 58 atoms): 2,511 to 6,244 s each on 32 vCPUs (AMD EPYC, Intel Xeon).", "single points in VASP, in rev-vdW-DF2, with spin (50 atoms): 1,553 s on 16 vCPUs (AMD EPYC).", "rev-vdW-DF2 relaxation in VASP, with the learned potential PET-MAD-S choosing the steps, 10 runs (54 to 58 atoms): 1,310 to 8,593 s each on 32 vCPUs (AMD EPYC, Intel Xeon).", "single points in VASP, in rev-vdW-DF2, optB88-vdW, BEEF-vdW, 3 runs (54 to 58 atoms): 3,109 to 6,322 s each on 32 vCPUs (AMD EPYC, Intel Xeon).", "single points in VASP, in rev-vdW-DF2, with spin, 2 runs (54 to 58 atoms): 961 to 1,047 s each on 32 vCPUs (AMD EPYC, Intel Xeon)."]}